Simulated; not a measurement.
{"formula": "Sc2MnRh3", "space_group": "P-3m1", "property": "magnetic ground state among collinear orders", "method": {"name": "r²SCAN", "program": "dft", "known_error": "On metals of V to Ni other than oxides and halides in our tests, it told rightly whether a magnet has a net moment or is an antiferromagnet in 82 of 96, made strong magnets' net moments 14% too large on average, and gave moments to 13 of 22 that have no magnetic order. Its competing phases and elements may have used any of our builds. Put on one zero, their energies agreed within 0.13 meV per atom in nine of ten, but about one magnetic run in fifty ended in another state."}, "notes": ["The moments are spins alone, and a site's is that within a sphere whose radius is about 0.4 of its atom's shortest bond.", "A label such as Rh1 counts that element's sites, in the structure's order.", "The polarisation is averaged over about 0.1 eV.", "Moments that are too large can reverse the polarisation's sign, as they do in iron.", "In our tests r²SCAN made most magnetic metals' net moments too large, a few by over half. A weak moment can be several times too large, and even a large one may not be real."], "caution": "Some of these results are doubtful; see the notes after them.", "structure": {"cell": {"a": 4.461, "c": 5.444}, "sites": [["Sc", "2d", "1/3", "2/3", 0.3205], ["Mn", "1a", 0, 0, 0], ["Rh", "1b", 0, 0, 0.5], ["Rh", "2d", "1/3", "2/3", 0.8309]], "relaxed_in": "r²SCAN", "starting_structure": "a guess, made by putting other elements into another crystal's structure, and relaxing or resizing it with learned potentials"}, "values": {"magnetic_order": "ferromagnetic", "kind_of_order_is_decided_in_this_method": true, "net_moment_μB_per_formula_unit": 4.56, "magnetisation_T": 0.57, "site_moments_μB": {"Sc": -0.09, "Mn": 4.04, "Rh1": 0.25, "Rh2": 0.34}, "spin_polarisation_at_fermi_level_percent": 6, "list_of_orders": [{"order": "parallel spins", "energy_meV_per_magnetic_atom": 0}, {"order": "spins opposed in none of the Mn–Mn pairs at 4.46 Å and half at 5.44 Å", "energy_meV_per_magnetic_atom": 45}, {"order": "spins opposed in none of the Mn–Mn pairs at 4.46 Å and all at 5.44 Å", "energy_meV_per_magnetic_atom": 66}, {"order": "spins opposed in 2/3 of the Mn–Mn pairs at 4.46 Å and none at 5.44 Å", "energy_meV_per_magnetic_atom": 78}]}, "ground_state": {"method": "r²SCAN", "program": "dft", "energy_above_hull_meV_per_atom": 0}, "notes_on_the_results": {"notes": ["By their coarse meshes of k-points, the list's energies can be several meV off.", "This is the lowest state found from six collinear starts. The list's distances and energies, per Mn, are from rougher runs with fewer k-points, on the structure relaxed from parallel spins. With the two compared states relaxed and with the full k-points, the best other state of short period (spins opposed in none of the pairs at 4.46 Å and all at 5.44 Å) lies 71 meV per Mn higher. An order that turns over less often, as with two layers up and two down, or unevenly, as with one spin in four, lies closer to parallel spins, at +45 meV per Mn in the rougher runs, but isn't counted as the best other state. The list leaves out further states, from +103 up."]}}